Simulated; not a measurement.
{"film": "amorphous InGaZnO₄ of low density (5.53 g/cm³)", "defect": "a doubly ionised oxygen vacancy", "series": "Oxygen vacancies in whole cells of amorphous In–Ga–Zn oxides, from film to film", "method": "Plane-wave PAW DFT in our DFT code, at the one k-point (¼, ¼, ¼) and at the film's own fixed lattice. r²SCAN found the structures, with the middle of a smooth cutoff at 330 eV in the searches and then at 540 eV. HSE06, DD-PBE0 and HISS are single points at those structures, at 510 eV. DD-PBE0 has 1/ε∞ = 0.292 of exact exchange, by the film's calculated ε∞, and HISS is a double range-separated hybrid. An even number of electrons was relaxed without spin, and then tested for a lower magnetic state in r²SCAN, but not in the hybrids. \"HSE06, relaxed\" has each structure converged again in HSE06. The search alone was at the k-point (½, ½, ½). A site is named by the metals about its O in the perfect film. A vacancy's site is the O's place that is left over when all O are matched to those by the least movement. The vacancy was relaxed at every O, and again with each near O halfway into it. Further starts came from a learned potential, which relaxed nine hard shakes at every O, and annealed the 16 lowest sites for 16 ps at up to 900 K. The neutral vacancy was relaxed at every O and about the lowest ionised forms, with metals drawn together, but had no anneal of its own, which may raise the level. A neutral form counts only if it keeps its electrons, though one that gives them to the conduction band may lie lower. A minimum or a hop wasn't kept if its atoms that move over 0.5 Å (16 or more, for a neutral form) form a chain across the cell, and so join their own images. A glass can relax for good when it's disturbed. So at low or limiting minima the defect was undone and the film relaxed, and any gain of over 0.05 eV was added back there, and at each minimum that is nearer to that film than to the first. That test can miss a gain, so a low site may still owe some of its depth to one. It can also find a gain that a form hadn't taken, which puts that form too high. A vacancy's O was put back in its own place and in other holes, 24 of them for the lowest sites. Hops between those minima were then tried in rounds, the likeliest to carry the flow first, by nudged elastic bands, and each saddle was converged and relaxed down both sides. It gets the lesser of their gains, and lies no lower than either. A converged elastic band also joins its own ends, at its top, and a low one that failed to was run longer, with twice the images. A band can step over a narrow saddle or a gain, or pass through a minimum or a hop that spans the cell, and so may join its ends too low. A minimum's chain across the cell was counted from the first film. But once the search had ended, up to two refused minima of charge +2 were tested further, if they lay over 0.05 eV under the lowest and had no chain as counted from a film that had relaxed for good. Each was kept if it stayed that low after more tests for a gain, and also after allowing for its change against plain vacancies in a cell four times as large. A gain that those tests found was also added back at any kept minimum that is nearer to its film than to every earlier one. The long-range barrier is the top of the lowest way that was found from a site to its own periodic image, over the cell's lowest site, without the zero-point energy. The diffusivity D is that of one defect in equilibrium on the whole periodic network, as the mean of three axes. The search aims at the lowest way in any direction, so D is often that of one channel, which repeats from cell to cell. Rates are from harmonic transition-state theory with quantum modes and no thermal expansion, times Skodje and Truhlar's tunnelling factor for a parabolic barrier. A prefactor is one saddle's rate divided by exp(−barrier/kT), so it includes the zero-point energy, which the barrier leaves out. Every method's rate has r²SCAN's prefactor, in which any other mode within 15 cm⁻¹ of zero counts as 15. The modes are the whole cell's, at the search's settings. A site's share of the time includes its vibrations' free energy, and a rate from the lowest site counts only for that site's share. Only the sites and saddles that matter most were converged at 540 eV, and have their own hybrids and modes. The rest keep the search's energies, moved as those moved on average, though a hybrid can reorder them by a few tenths of an eV. A linear fit of ours, of the hybrids' energies to interatomic distances, then picked any further minima of charge +2 that a hybrid might put under the lowest, and up to three of those were converged too. One was passed over if it lay in another relaxed film, or if its own or a neighbour's undoing showed a gain in r²SCAN, or by that fit one of over half its depth in a hybrid. No value is the fit's. It also picked saddles to converge, where their assumed heights made a hybrid's way across seem too low or too high. A step's free energy is never taken as lower than that of either end. Where unconverged minima more than halved D in that way, the weightiest were converged too. A missed hop would make D too low, and a missed deeper site too high. A real film also has rarer and deeper sites than one cell, and other defects that trap, so fewer defects should move more slowly there. A formation energy has the Fermi level at the same method's conduction edge, with the atoms at rest, counts O from ½O₂ and H from ½H₂, and has Kumagai and Oba's correction for a charge's images, as the mean over the cell's converged structures at that charge. The level is the Fermi level at which the lowest forms that were found at the two charges tie, wherever they lie in the cell. It's counted from that edge, so one in the gap is negative. D is the vacancy's, as the net flow of O that it carries, and not a tracer's. D at the edge is for the Fermi level at the conduction edge, if the ionised vacancy freely becomes the cell's lowest neutral one, which is assumed not to move. That one's hops would raise it, and a lower neutral form would lower it. It leaves out the charge +1, and the change in vibrations between those two. In, Ga and Zn count as bonded to O within 2.65, 2.35 and 2.5 Å, and to H within 2.45, 2.2 and 2.25. A bond to O is broken or made if it passes that by 0.15 Å on both sides.", "film's_making": "The film is modelled by 8 cubic, periodic and stoichiometric cells of 168 atoms, with no surface and no hydrogen of their own. A learned potential cooled each from a melt, at 10 K/ps from 1,900 to 700 K, in a swollen box that it then released, which left it less dense, with wider voids. r²SCAN relaxed the cells to zero pressure, though a cube keeps a shear stress of about 1 GPa, and aged them: it put a vacancy (neutral, and +2) or a proton at each O, or a hydride beside each metal atom, relaxed, undid that and relaxed again, and kept any form that was over 0.04 eV lower with no O–O or metal–metal bond. A wider search can still find lower ones. A sputtered or ALD film isn't made so, and its structure may differ.", "known_errors": "An ionised vacancy's change fills much of so small a cell, so one cell's figures are rough. In six cells of different compositions, r²SCAN's search went on with more starts at every O, about 65% more hops and a longer anneal at 1,000 K. That found a lower way across in three, by 0.10 to 0.32 eV, and moved the barrier by 0.13 eV (root mean square; 9%) and D at 300 °C by 0.9 of a decade. In 12 cells the lowest site and the two weightiest saddles were converged again in a cell eight times as large, in r²SCAN at the lower cutoff and with no new search. The heights of 19 saddles moved by 0.27 eV (root mean square; 19% of the mean barrier), and by up to 0.8, while 5 didn't converge. None of those cells was of lowered density. A minimum that is nearer to several relaxed films than to the first takes the greatest of their gains, which may be too much. At the search's own sites every method takes r²SCAN's gain, which the lowest has in about a third of the cells. Some of a site's depth in a hybrid may be a gain of the film's that r²SCAN lacks. The remaining tests were of single hops in such films. At the full cutoff and with opposite finite differences, 12 hops' r²SCAN prefactors moved by 0.08 of a decade (root mean square; 20%), but the harmonic approximation itself wasn't tested. At the same structures, 31 r²SCAN barriers differed in VASP by 0.05 eV (root mean square; 6%). Against the RPA at the same structures, 36 barriers of defects with H were on average 12% lower in r²SCAN, and 7 to 8% in HSE06 and DD-PBE0, while HISS's scattered by 12%. For 24 of bare vacancies, the root mean square difference was 5% in HSE06 and DD-PBE0, 10% in r²SCAN and 14% in HISS.", "lab_check": "We found no measured barrier or rate that is known to be this defect's, so these values are unchecked. Models of films' anneals and transistors' drift that were built on like calculations have missed their tests against measurements.", "cell": {"name": "cell 2", "atoms": "In24 Ga24 Zn24 O96", "side_Å": 12.94, "film's_density_g/cm³": 5.53, "defects_per_cm³": "5e+20"}, "search": "706 relaxations and 630 tried hops gave 498 minima and 311 saddles that were kept. Of those, 7 sites and 8 tops were converged at 540 eV and kept, which in r²SCAN at 300 °C have 100% of the defect's time and 83% of the resistance. The main ones are given.", "lowest_sites": [{"site": "O 150 (In2Ga)", "film's_change": {"furthest_move": "Zn by 2.13 Å", "move_over_0.5_Å": "3 Zn, 1 In, 3 Ga and 11 O", "bonds_broken": "3 In–O, 1 Ga–O and 5 Zn–O", "bonds_made": "4 In–O, 5 Ga–O and 5 Zn–O"}, "over_the_lowest_eV": {"r²SCAN": 0.0, "HSE06": 0.15, "DD-PBE0": 0.3, "HISS": 0.74, "HSE06, relaxed": 0.17}, "share_of_the_defect's_time_in_r²SCAN": {"100 °C": "100%", "400 °C": "96%"}}, {"site": "O 103 (InGaZn)", "film's_change": {"furthest_move": "O by 1.21 Å", "move_over_0.5_Å": "2 O and 2 Ga", "bonds_broken": "2 Ga–O", "bonds_made": "2 Ga–O"}, "over_the_lowest_eV": {"r²SCAN": 0.14, "HSE06": 0.0, "DD-PBE0": 0.0, "HISS": 0.0, "HSE06, relaxed": 0.0}, "share_of_the_defect's_time_in_r²SCAN": {"100 °C": "0%", "400 °C": "0%"}}], "lowest_way_across_in_r²SCAN": {"steps": 12, "sites": "O 164 (Ga2Zn), O 98 (GaZn2), O 104 (InGaZn), O 127 (In2Ga2), O 87 (In2Ga), O 164 (Ga2Zn)"}, "limiting_steps": [{"step": "O moves into the vacancy", "top": "a saddle", "sites": ["In2Ga2", "In2Ga"], "O_moves_Å": 2.54, "film's_change": {"furthest_move": "O by 2.54 Å", "move_over_0.5_Å": "6 O, 1 In, 2 Ga and 1 Zn", "bonds_broken": "2 In–O, 3 Ga–O and 3 Zn–O", "bonds_made": "4 In–O, 1 Ga–O and 5 Zn–O"}, "moving_O's_metals": "In at 1.98 Å (4 O), In at 2.00 Å (6 O)", "atoms_within_3.5_Å_of_the_moving_O_xyz": "O 0.00 0.00 0.00; In 1.82 -0.62 -0.46; In -0.33 -1.01 1.70; O 0.88 1.66 -1.79; O 0.98 -2.65 0.32; Ga -0.61 1.18 -2.75; O -1.72 0.25 2.58; O -2.27 -1.90 0.99; O 0.89 2.72 1.32; Ga 1.22 2.87 -0.45; Ga -2.30 -2.17 -0.82; O 1.82 -1.57 -2.29; O 1.29 0.15 3.07; O -2.22 1.81 -1.98", "imaginary_wavenumber_cm⁻¹": 55, "over_the_lowest_site_eV": {"r²SCAN": 1.62, "HSE06": 1.48, "DD-PBE0": 1.5, "HISS": 1.52, "HSE06, relaxed": 1.52}, "prefactor_from_r²SCAN's_lowest_site_THz": {"100 °C": 0.0043, "200 °C": 0.0094, "300 °C": 0.014, "400 °C": 0.019}, "share_of_the_network's_resistance_in_r²SCAN": {"100 °C": "60%", "400 °C": "36%"}}, {"step": "O moves into the vacancy", "top": "a saddle", "sites": ["In2Ga2", "In2Ga"], "O_moves_Å": 2.55, "film's_change": {"furthest_move": "O by 2.55 Å", "move_over_0.5_Å": "5 O, 1 In and 2 Ga", "bonds_broken": "1 In–O, 2 Ga–O and 1 Zn–O", "bonds_made": "4 In–O and 1 Ga–O"}, "moving_O's_metals": "In at 1.98 Å (4 O), In at 2.00 Å (6 O)", "atoms_within_3.5_Å_of_the_moving_O_xyz": "O 0.00 0.00 0.00; In 1.80 -0.64 -0.52; In -0.33 -1.04 1.67; O 0.89 1.61 -1.81; O 0.96 -2.67 0.29; O -1.72 0.23 2.54; Ga -0.59 1.17 -2.81; O 0.86 2.71 1.28; O -2.28 -1.92 0.96; Ga 1.20 2.85 -0.49; Ga -2.30 -2.21 -0.85; O 1.28 0.14 3.05; O 1.81 -1.60 -2.34; O -2.19 1.77 -2.03", "imaginary_wavenumber_cm⁻¹": 56, "over_the_lowest_site_eV": {"r²SCAN": 1.64, "HSE06": 1.53, "DD-PBE0": 1.55, "HISS": 1.58, "HSE06, relaxed": 1.57}, "prefactor_from_r²SCAN's_lowest_site_THz": {"100 °C": 0.0026, "200 °C": 0.0055, "300 °C": 0.0082, "400 °C": 0.01}, "share_of_the_network's_resistance_in_r²SCAN": {"100 °C": "17%", "400 °C": "13%"}}, {"step": "the film rearranges about the defect", "top": "a saddle", "sites": ["In3Ga"], "O_moves_Å": 1.44, "film's_change": {"furthest_move": "O by 1.44 Å", "move_over_0.5_Å": "3 O and 2 Ga", "bonds_broken": "2 Ga–O and 1 Zn–O", "bonds_made": "3 Ga–O and 1 Zn–O"}, "moving_O's_metals": "Ga at 1.81 Å (4 O), In at 2.04 Å (5 O)", "atoms_within_3.5_Å_of_the_moving_O_xyz": "O 0.00 0.00 0.00; Ga 1.43 1.09 -0.25; In -1.85 -0.66 0.56; Zn -1.09 2.46 0.24; O 1.60 1.21 -2.09; O -2.56 1.26 0.68; O 2.83 0.58 0.76; Zn -2.02 0.84 -2.08; O 0.94 2.90 0.37; O 0.00 -1.88 -2.49; O -2.55 -0.98 -1.52; Ga 0.77 -2.81 -1.15; O 2.17 -2.28 -0.14; Zn 0.87 -0.29 -3.09; In 2.68 -1.27 1.64; O -1.44 2.65 -1.72", "imaginary_wavenumber_cm⁻¹": 105, "over_the_lowest_site_eV": {"r²SCAN": 1.79, "HSE06": 1.74, "DD-PBE0": 1.78, "HISS": 1.88, "HSE06, relaxed": 1.75}, "prefactor_from_r²SCAN's_lowest_site_THz": {"100 °C": 0.035, "200 °C": 0.06, "300 °C": 0.081, "400 °C": 0.096}, "share_of_the_network's_resistance_in_r²SCAN": {"100 °C": "5%", "400 °C": "13%"}}, {"step": "the film rearranges about the defect", "top": "a saddle", "sites": ["In2Ga", "Ga2Zn"], "O_moves_Å": 1.24, "film's_change": {"furthest_move": "O by 1.24 Å", "move_over_0.5_Å": "2 O and 1 Ga", "bonds_broken": "1 Ga–O", "bonds_made": "1 In–O, 1 Ga–O and 1 Zn–O"}, "moving_O's_metals": "Ga at 1.81 Å (4 O), In at 2.13 Å (6 O)", "atoms_within_3.5_Å_of_the_moving_O_xyz": "O 0.00 0.00 0.00; Ga 0.52 1.73 0.05; In -1.80 -0.98 -0.59; Ga -0.39 -0.89 2.27; O -1.41 -2.04 1.14; In 0.21 -0.53 -2.71; O -0.56 2.73 -1.07; O 1.06 0.14 2.88; O 2.27 2.14 -0.35; O -3.14 0.39 0.18; O -0.49 -2.62 -1.93; O -1.93 -0.44 -2.68; O 2.25 -0.05 -2.58; O 0.69 3.05 1.46", "imaginary_wavenumber_cm⁻¹": 176, "over_the_lowest_site_eV": {"r²SCAN": 1.66, "HSE06": 1.64, "DD-PBE0": 1.7, "HISS": 1.79, "HSE06, relaxed": 1.66}, "prefactor_from_r²SCAN's_lowest_site_THz": {"100 °C": 0.041, "200 °C": 0.071, "300 °C": 0.095, "400 °C": 0.11}, "share_of_the_network's_resistance_in_r²SCAN": {"100 °C": "6%", "400 °C": "4%"}, "sets_the_barrier_in": ["r²SCAN", "HSE06", "DD-PBE0", "HSE06, relaxed"]}, {"step": "O moves into the vacancy", "top": "a saddle", "sites": ["In2Ga2", "In2Ga"], "O_moves_Å": 2.44, "film's_change": {"furthest_move": "O by 2.44 Å", "move_over_0.5_Å": "9 O, 1 In, 5 Ga and 2 Zn", "bonds_broken": "1 In–O, 4 Ga–O and 2 Zn–O", "bonds_made": "2 In–O, 4 Ga–O and 4 Zn–O"}, "moving_O's_metals": "In at 1.99 Å (4 O), In at 2.01 Å (5 O)", "atoms_within_3.5_Å_of_the_moving_O_xyz": "O 0.00 0.00 0.00; In 1.81 -0.75 -0.33; In -0.40 -0.82 1.80; O 0.74 1.82 -1.81; O 0.98 -2.69 0.27; Ga -0.69 1.22 -2.77; O -1.85 0.47 2.49; O -2.32 -1.84 1.03; Ga 1.13 2.91 -0.41; O 1.21 0.21 2.95; O 0.80 2.80 1.35; O 1.75 -1.52 -2.26; Ga -2.31 -2.13 -0.78", "imaginary_wavenumber_cm⁻¹": 46, "over_the_lowest_site_eV": {"r²SCAN": 1.9, "HSE06": 1.74, "DD-PBE0": 1.75, "HISS": 1.75}, "prefactor_from_r²SCAN's_lowest_site_THz": {"100 °C": 0.0044, "200 °C": 0.01, "300 °C": 0.016, "400 °C": 0.021}, "share_of_the_network's_resistance_in_r²SCAN": {"100 °C": "0%", "400 °C": "0%"}, "sets_the_barrier_in": ["HISS"], "notes": ["Here, a run in relaxed HSE06 failed."]}], "long-range_barrier_eV": {"r²SCAN": 1.66, "HSE06": 1.64, "DD-PBE0": 1.7, "HISS": 1.75, "HSE06, relaxed": 1.66}, "its_range_across_methods": {"eV": 0.11, "percent_of_their_mean": 7}, "that_barrier_plus_the_lowest_site's_formation_energy_eV": {"r²SCAN": 3.87, "HSE06": 4.1, "DD-PBE0": 5.09, "HISS": 5.1, "HSE06, relaxed": 4.17}, "plainly_relaxed_vacancies_over_the_lowest_site_in_r²SCAN_eV": {"least": 0.25, "median": 1.63}, "level_(+2/0)_between_the_lowest_forms,_from_the_conduction_edge_eV": {"r²SCAN": 0.32, "HSE06": 0.1, "DD-PBE0": -0.33, "HISS": -0.18, "HSE06, relaxed": 0.08}, "diffusivity": {"100 °C": {"log10_of_D_in_cm²/s": {"r²SCAN": -26.4, "HSE06": -23.2, "DD-PBE0": -22.9, "HISS": -24.3, "HSE06, relaxed": -23.4}, "range_in_decades": 3.6, "log10_of_D_at_the_edge": {"r²SCAN": -26.4, "HSE06": -23.2, "DD-PBE0": -31.8, "HISS": -29.3, "HSE06, relaxed": -23.4}}, "200 °C": {"log10_of_D_in_cm²/s": {"r²SCAN": -21.4, "HSE06": -18.8, "DD-PBE0": -18.2, "HISS": -19.2, "HSE06, relaxed": -18.9}, "range_in_decades": 3.2, "log10_of_D_at_the_edge": {"r²SCAN": -21.4, "HSE06": -18.8, "DD-PBE0": -25.1, "HISS": -23.1, "HSE06, relaxed": -18.9}}, "300 °C": {"log10_of_D_in_cm²/s": {"r²SCAN": -18.2, "DD-PBE0": -15.3, "HISS": -15.8}, "range_in_decades": 2.9, "log10_of_D_at_the_edge": {"r²SCAN": -18.2}}, "400 °C": {"log10_of_D_in_cm²/s": {"r²SCAN": -15.9, "HSE06": -14.0, "DD-PBE0": -13.3, "HISS": -13.4, "HSE06, relaxed": -14.1}, "range_in_decades": 2.5, "log10_of_D_at_the_edge": {"r²SCAN": -15.9, "HSE06": -14.0, "DD-PBE0": -17.7, "HSE06, relaxed": -14.1}}}, "Arrhenius_fit_of_D": {"activation_energy_eV": {"r²SCAN": 1.76, "HSE06": 1.53, "DD-PBE0": 1.59, "HISS": 1.82, "HSE06, relaxed": 1.54}, "log10_of_D0_in_cm²/s": {"r²SCAN": -2.7, "HSE06": -2.5, "DD-PBE0": -1.4, "HISS": 0.2, "HSE06, relaxed": -2.6}}, "notes": ["The defect was undone at 39 minima of charge +2, and the film gained under 0.05 eV at each.", "At 1 of the converged sites and tops the run in relaxed HSE06 failed or moved away, so the HSE06 single point stands in, plus the others' mean change on relaxing."], "run_times": ["rough r²SCAN relaxations of a search, in our DFT code, 151 runs (168 atoms): 57 to 1,929 s each on 4 vCPUs (AMD EPYC, Intel Xeon).", "rough r²SCAN searches for saddles, from guesses or nudged elastic bands, with their descents, in our DFT code, 210 runs (167 atoms): 661 to 6,051 s each on 4 vCPUs (AMD EPYC, Intel Xeon).", "rough r²SCAN nudged elastic bands with twice the images, and their saddles and descents, in our DFT code (167 atoms): 1,027 s on 8 vCPUs (AMD EPYC).", "r²SCAN relaxation and single point, in our DFT code, 7 runs (167 atoms): 166 to 643 s each on 8 vCPUs (AMD EPYC, Intel Xeon).", "single points in HSE06, DD-PBE0, HISS, with the search for lower states, in our DFT code, 10 runs (167 atoms): 41 to 67 s each on one H100.", "HSE06 relaxation and single point, in our DFT code, 4 runs (167 atoms): 388 to 797 s each on 16 vCPUs (AMD EPYC, Intel Xeon).", "the whole cell's rough r²SCAN force constants, by finite differences, in our DFT code, 4 runs (167 atoms): 131 to 144 s each on one H100.", "single points in HSE06, DD-PBE0, HISS, with the search for lower states, in our DFT code, 5 runs (167 atoms): 652 to 1,099 s each on 16 vCPUs (AMD EPYC, Intel Xeon).", "the whole cell's rough r²SCAN force constants, by finite differences, in our DFT code, 11 runs (167 atoms): 5,740 to 22,091 s each on 4 vCPUs (AMD EPYC, Intel Xeon).", "HSE06 relaxation and single point, in our DFT code, 3 runs (167 atoms): 23 s each on one H100.", "r²SCAN saddle search and single point, in our DFT code, 8 runs (167 atoms): 202 to 746 s each on 8 vCPUs (AMD EPYC, Intel Xeon).", "HSE06 saddle search and single point, in our DFT code, 5 runs (167 atoms): 29 to 32 s each on one H100.", "HSE06 saddle search and single point, in our DFT code, 2 runs (167 atoms): 694 to 712 s each on 16 vCPUs (AMD EPYC).", "the molecule O₂ in each method, in our DFT code (2 atoms): 229 s on 8 vCPUs (AMD EPYC)."]}